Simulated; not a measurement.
{"material": "P6₃/mcm Sc₅Si₃(10-10) on Pa-3 MgTe₂(110)", "family": "metals on semiconductors and insulators", "design": {"substrate": "MgTe2", "film": "Sc5Si3", "fit": 1}, "method": "One abrupt interface between two stoichiometric slabs in vacuum, at 0 K, with the film strained to the substrate. Indices are on the axes of each space group's standard setting. Each crystal was relaxed beforehand in r²SCAN+rVV10 in VASP. The learned potential PET-MAD ranked its faces and endings, and with D3 chose the arrangement, and but for magnetic metals and some other magnets set the film's thinning and inner displacements and each slab's far face, which DFT holds as they are. r²SCAN+rVV10 in our DFT code (PAW, 480 eV, dipole correction) relaxed up to 6 Å on each side of the interface, and the same atoms of each slab alone, for up to three pairs of endings. The values are those of the pair with the highest work of separation less the cost of its two cuts, which is the potential's less what the bare slabs gain in DFT. Band edges are those of the unstrained bulk crystals in HSE06, plus any spin–orbit shift from r²SCAN in VASP, lined up by the atoms' potentials in each slab's middle, and followed to the interface along any field there.", "check_against_measurements": {"summary": "The barriers were compared with published measurements on 249 pairs, whatever face was measured and with a pair's two barriers related by its measured gap, and were 0.45 eV off for electrons and 0.53 for holes (root mean square), with the largest misses on wide gaps. Their differences between two substrates under one metal beat predicting none, though for electrons only narrowly without the gaps of over 5 eV, but those between two metals on one substrate didn't: they were 0.44 eV off against 0.38, though 70% of those measured at 0.2 eV or more had the right sign. The works were compared with those of 62 pairs, mostly from liquid drops on ceramics or glass and then raised by 28% (the median by which the solid metals' calculated surface energies exceed their liquids' measured surface tensions), and were 0.76 J/m² too high on average, most of all on nitrides, SiC and diamond, and their differences were worse than predicting none (1.04 against 0.54 J/m²). The dipole is unchecked. Where two metals' barriers were calculated to differ by 0.65 eV or more, the measured difference was typically a third of that, so a ranking of metals is the calculation's, and may not hold in real contacts. The 25 electron barriers that were calculated at 0.6 eV or less, with 1.5 eV or more for holes, were 0.5 eV too low on average. About a fifth of the library was added after this comparison: most of its magnets, ordered alloys and semimetals, every crystal of over 24 atoms, and those with Pr, Nd or a noble gas. Eleven electron barriers with those metals, seven of them Cr's, were then 0.77 eV off, or 0.43 without Cr on BN, which was 2.2 eV too low. Three more were stopped unfinished.", "properties": {"electron barrier": {"bar": "missed, with an error in a change of substrate of 0.63 eV, against a bar of 0.40 and 1.31 for predicting no change", "least_change_taken_as_resolved": "0.65 eV"}, "hole barrier": {"bar": "missed, with an error in a change of substrate of 0.80 eV, against a bar of 0.40 and 1.71 for predicting no change", "least_change_taken_as_resolved": "0.8 eV"}}, "failed": {"a barrier's change between two metals on one substrate": "an error of 0.44 eV, against a bar of 0.40 and 0.38 for predicting no change", "work of separation": "an error in a change of 1.04 J/m², against a bar of 0.45 and 0.54 for predicting no change"}}, "known_limit": "Against measurements of liquid metals on crystals with a gap, this method's works of separation did worse than predicting no change. They are those of ideal, clean faces, and can be many times the measured ones, above all on diamond, SiC and nitrides.", "warnings": ["Nothing tests how far the two crystals would react in time, or whether this interface could be grown. Other faces, endings or oxygen contents can give very different values."], "caution": "Some of these results are doubtful; see the notes after them.", "substrate": {"formula": "MgTe2", "space_group": "Pa-3", "lattice_lengths_A": [7.043, 7.043, 7.043], "face": "(110)", "cells_in_the_ending": 1, "outer_planes_before_relaxing": "Te, Mg₂Te₂ at 1.1 Å, Te₂ at 2.4 Å (the cut goes through a plane of Te₂, and leaves it partly filled, with Te)", "on_the_relaxed_bare_face": "each element's outermost atom lies at a depth of 0.0 Å for Te and 1.5 Å for Mg", "hse06_gap_eV": 1.74, "r2scan_rvv10_gap_without_spin_orbit_coupling_eV": 1.33, "spin_orbit_coupling_included": true, "bare_ionisation_energy_eV": 5.43, "bare_electron_affinity_eV": 3.69}, "film": {"formula": "Sc5Si3", "space_group": "P6_3/mcm", "lattice_lengths_A": [7.882, 7.882, 5.826], "face": "(10-10)", "cells_in_the_ending": 1, "outer_planes_before_relaxing": "Sc₂, Sc₂ at 0.6 Å, Si₂ at 1.0 Å, Si₂ at 2.5 Å", "on_the_relaxed_bare_face": "each element's outermost atom lies at a depth of 0.0 Å for Sc and 0.6 Å for Si", "note": "The lattice lengths are the unstrained crystal's, and the bare levels the strained film's.", "bare_work_function_eV": 3.16}, "fit": "3 cells of Sc₅Si₃(10-10) on 2 of MgTe₂(110), with [1-213] along [1-10], in 140.3 Å² and 204 atoms; the film is strained by +3.2% and −1.3% in the plane and −0.4% along its normal", "values": {"electron_barrier_eV": 0.5, "hole_barrier_eV": 1.24, "work_of_separation_J_per_m2": 2.13, "shortest_distance_across_A": 2.73, "interface_dipole_eV": -1.03}, "standard_errors": {}, "definitions": {"electron_barrier_eV": "The substrate's conduction edge less the Fermi level.", "hole_barrier_eV": "The Fermi level less the substrate's valence edge.", "work_of_separation_J_per_m2": "The energy to part the interface into two relaxed slabs, with the film still strained.", "shortest_distance_across_A": "The shortest distance between an atom of the substrate and one of the film.", "interface_dipole_eV": "How far joining raises the film's levels against the substrate's, from where a common vacuum level puts them."}, "search": ["the learned potential PET-MAD, with D3's dispersion, relaxed 48 placings of 3 pairs of endings, and has a work of separation of 2.26 J/m² for this one", "MgTe₂ ends, before relaxing and in one cell of its face, in Te, Mg₂Te₂ at 1.1 Å, Te₂ at 2.4 Å (the cut goes through a plane of Te₂, and leaves it partly filled, with Te)", "Sc₅Si₃ ends, before relaxing and in one cell of its face, in Sc₂, Sc₂ at 0.6 Å, Si₂ at 1.0 Å, Si₂ at 2.5 Å"], "other_endings": ["in the same DFT with Sc₅Si₃ ending in Sc₂Si₂, Sc₂ at 1.6 Å, Sc₂ at 2.3 Å, Si₂ at 2.7 Å, which ranks 0.24 J/m² behind: electron barrier 0.72 eV, hole barrier 1.02 eV, dipole −1.12 eV and work of separation 1.88 J/m², with a bare work function of 3.28 eV for Sc₅Si₃ and Si–Te nearest across (its joined cell's furthest atom, of Te, moved 2.99 Å; less sure, for a rearranged joined cell and the start of a reaction or of mixing)", "in the same DFT with Sc₅Si₃ ending in Si₂, Sc₂ at 0.4 Å, Sc₂ at 1.0 Å, Sc₂Si₂ at 2.7 Å, which ranks 0.66 J/m² behind: electron barrier 0.57 eV, hole barrier 1.17 eV, dipole +0.36 eV and work of separation 1.49 J/m², with a bare work function of 4.61 eV for Sc₅Si₃ and Si–Te nearest across (its joined cell's furthest atom, of Te, moved 2.23 Å; less sure, for a rearranged joined cell and the start of a reaction or of mixing)"], "bonding": "shortest distance across 2.73 Å (Sc–Te, the film's atom first); contacts within 1.17 times their covalent radii and 0.7 Å of both atoms' shortest: Sc–Te 14.3 per nm² at 2.73–3.54 Å", "structure": {"cell_A": [[0.0, 9.96, 0.0], [-14.086, 0.0, 0.0], [0.0, 0.0, 50.4]], "symbols": "Te Mg Mg Te Te Te Te Mg Mg Te Te Te Te Mg Mg Te Te Te Te Mg Mg Te Te Te Te Mg Mg Te Te Te Te Mg Mg Te Te Te Te Mg Mg Te Te Te Te Mg Mg Te Te Te Te Mg Mg Te Te Te Te Mg Mg Te Te Te Te Mg Mg Te Te Te Te Mg Mg Te Te Te Te Mg Mg Te Te Te Te Mg Mg Te Te Te Te Mg Mg Te Te Te Te Mg Mg Te Te Te Te Mg Mg Te Te Te Te Mg Mg Te Te Te Sc Sc Si Si Sc Sc Sc Sc Si Si Si Si Sc Sc Sc Sc Sc Sc Si Si Sc Sc Sc Sc Si Si Si Si Sc Sc Sc Sc Sc Sc Si Si Sc Sc Sc Sc Si Si Si Si Sc Sc Sc Sc Sc Sc Si Si Sc Sc Sc Sc Si Si Si Si Sc Sc Sc Sc Sc Sc Si Si Sc Sc Sc Sc Si Si Si Si Sc Sc Sc Sc Sc Sc Si Si Sc Sc Sc Sc Si Si Si Si Sc Sc Sc Sc", "substrate_atoms": 108, "positions_from_the_learned_potential_A": [[-2.36, 4.92, 7.37], [-7.15, 0.11, 9.01], [-7.06, 5.01, 8.92], [-4.45, 1.09, 8.53], [-2.68, 8.89, 8.45], [-4.19, 5.05, 9.48], [-0.87, 2.6, 10.01], [-3.47, 7.52, 10.95], [-3.66, 2.48, 11.0], [-0.81, 6.39, 11.21], [-6.17, 8.56, 11.13], [-6.27, 2.49, 12.26], [-2.75, 0.02, 12.41], [-7.04, 4.98, 13.55], [-7.04, 0.0, 13.55], [-4.32, 6.11, 13.55], [-2.72, 3.85, 13.55], [-4.32, 0.0, 14.68], [-0.8, 7.47, 14.92], [-3.52, 2.49, 16.05], [-3.52, 7.47, 16.05], [-0.8, 1.36, 16.05], [-6.25, 3.62, 16.05], [-6.25, 7.47, 17.17], [-2.72, 4.98, 17.41], [-7.04, 0.0, 18.54], [-7.04, 4.98, 18.54], [-4.32, 1.13, 18.54], [-2.72, 8.83, 18.54], [-4.32, 4.98, 19.66], [-0.8, 2.49, 19.9], [-3.52, 7.47, 21.03], [-3.52, 2.49, 21.03], [-0.8, 6.34, 21.03], [-6.25, 8.6, 21.03], [-6.25, 2.49, 22.15], [-2.72, 0.0, 22.39], [-7.04, 4.98, 23.52], [-7.04, 0.0, 23.52], [-4.32, 6.11, 23.52], [-2.72, 3.85, 23.52], [-4.28, 0.1, 24.73], [-0.81, 7.44, 24.94], [-3.39, 2.67, 26.05], [-3.54, 7.53, 25.86], [-0.86, 1.33, 26.0], [-6.1, 3.6, 25.94], [-4.98, 7.04, 28.25], [-2.41, 4.0, 28.64], [-6.79, 9.2, 27.57], [-7.33, 5.83, 27.28], [-5.71, 1.12, 29.47], [-1.67, 8.2, 29.41], [-7.65, 4.26, 29.55], [-9.41, 4.92, 7.37], [-0.1, 0.11, 9.01], [-0.02, 5.01, 8.92], [-11.49, 1.09, 8.53], [-9.72, 8.89, 8.45], [-11.23, 5.05, 9.48], [-7.92, 2.6, 10.01], [-10.51, 7.52, 10.95], [-10.71, 2.48, 11.0], [-7.85, 6.39, 11.21], [-13.21, 8.56, 11.13], [-13.31, 2.49, 12.26], [-9.79, 0.02, 12.41], [0.0, 4.98, 13.55], [0.0, 0.0, 13.55], [-11.36, 6.11, 13.55], [-9.77, 3.85, 13.55], [-11.36, 0.0, 14.68], [-7.84, 7.47, 14.92], [-10.56, 2.49, 16.05], [-10.56, 7.47, 16.05], [-7.84, 1.36, 16.05], [-13.29, 3.62, 16.05], [-13.29, 7.47, 17.17], [-9.77, 4.98, 17.41], [0.0, 0.0, 18.54], [0.0, 4.98, 18.54], [-11.36, 1.13, 18.54], [-9.77, 8.83, 18.54], [-11.36, 4.98, 19.66], [-7.84, 2.49, 19.9], [-10.56, 7.47, 21.03], [-10.56, 2.49, 21.03], [-7.84, 6.34, 21.03], [-13.29, 8.6, 21.03], [-13.29, 2.49, 22.15], [-9.77, 0.0, 22.39], [0.0, 4.98, 23.52], [0.0, 0.0, 23.52], [-11.36, 6.11, 23.52], [-9.77, 3.85, 23.52], [-11.34, 9.93, 24.67], [-7.62, 7.56, 25.05], [-10.56, 2.36, 26.06], [-10.35, 7.46, 25.76], [-7.78, 1.39, 25.98], [-13.24, 3.53, 25.92], [-13.02, 7.44, 27.0], [-9.98, 4.93, 26.96], [-13.88, 9.86, 28.21], [-14.0, 5.05, 28.21], [-11.58, 1.22, 28.73], [-8.99, 8.31, 28.99], [-11.5, 5.04, 29.56], [-13.73, 5.65, 43.03], [-0.12, 0.0, 43.02], [-2.79, 1.19, 42.9], [-11.05, 4.46, 42.89], [-1.62, 2.84, 41.29], [-12.22, 2.8, 41.3], [-13.96, 7.8, 40.71], [-2.23, 9.46, 40.71], [-13.69, 0.71, 40.41], [-0.14, 4.93, 40.42], [-2.47, 1.64, 38.86], [-11.36, 4.01, 38.86], [-11.62, 1.16, 38.48], [-13.96, 2.83, 38.49], [-0.48, 9.43, 37.88], [-13.35, 6.18, 37.88], [-2.24, 1.96, 36.23], [-11.59, 3.69, 36.23], [-0.54, 4.38, 36.23], [-13.31, 1.27, 36.23], [-13.39, 6.19, 34.59], [-0.48, 9.43, 34.58], [-11.6, 1.2, 33.96], [-13.97, 2.84, 33.94], [-11.38, 3.99, 33.59], [-2.43, 1.65, 33.59], [-0.15, 4.97, 32.07], [-13.7, 0.67, 32.11], [-9.36, 4.45, 31.75], [-11.56, 6.27, 32.05], [-12.22, 2.74, 31.1], [-1.68, 2.89, 31.17], [-4.34, 8.97, 43.03], [-4.81, 3.33, 43.02], [-7.49, 4.51, 42.9], [-1.66, 7.78, 42.89], [-6.32, 6.16, 41.29], [-2.83, 6.12, 41.3], [-4.57, 1.16, 40.71], [-6.92, 2.82, 40.71], [-4.3, 4.03, 40.41], [-4.84, 8.26, 40.42], [-7.17, 4.96, 38.86], [-1.97, 7.33, 38.86], [-2.23, 4.48, 38.48], [-4.57, 6.15, 38.49], [-5.18, 2.79, 37.88], [-3.96, 9.5, 37.88], [-6.94, 5.28, 36.23], [-2.2, 7.01, 36.23], [-5.23, 7.7, 36.23], [-3.91, 4.59, 36.23], [-3.95, 9.48, 34.61], [-5.19, 2.81, 34.61], [-2.24, 4.49, 33.97], [-4.59, 6.12, 33.95], [-1.98, 7.3, 33.54], [-7.2, 4.98, 33.56], [-4.81, 8.24, 32.16], [-4.29, 4.02, 32.14], [-13.99, 7.8, 31.72], [-2.21, 9.49, 31.85], [-2.93, 6.07, 30.92], [-6.35, 6.26, 31.04], [-9.03, 2.33, 43.03], [-9.51, 6.65, 43.02], [-12.18, 7.83, 42.9], [-6.35, 1.14, 42.89], [-11.01, 9.48, 41.29], [-7.52, 9.44, 41.3], [-9.27, 4.48, 40.71], [-11.62, 6.14, 40.71], [-9.0, 7.35, 40.41], [-9.53, 1.61, 40.42], [-11.86, 8.28, 38.86], [-6.67, 0.69, 38.86], [-6.92, 7.8, 38.48], [-9.27, 9.47, 38.49], [-9.87, 6.11, 37.88], [-8.66, 2.86, 37.88], [-11.63, 8.6, 36.23], [-6.9, 0.37, 36.23], [-9.93, 1.06, 36.23], [-8.61, 7.91, 36.23], [-8.65, 2.85, 34.58], [-9.85, 6.08, 34.65], [-6.9, 7.83, 33.97], [-9.3, 9.42, 33.95], [-6.72, 0.71, 33.59], [-11.96, 8.42, 33.55], [-9.49, 1.6, 32.13], [-8.96, 7.28, 32.24], [-4.55, 1.15, 31.96], [-6.86, 2.81, 31.73], [-7.48, 9.46, 31.12], [-10.89, 9.52, 31.02]], "relaxed_positions_A": [[-2.36, 4.92, 7.37], [-7.15, 0.11, 9.01], [-7.06, 5.01, 8.92], [-4.45, 1.09, 8.53], [-2.68, 8.89, 8.45], [-4.19, 5.05, 9.48], [-0.87, 2.6, 10.01], [-3.47, 7.52, 10.95], [-3.66, 2.48, 11.0], [-0.81, 6.39, 11.21], [-6.17, 8.56, 11.13], [-6.27, 2.49, 12.26], [-2.75, 0.02, 12.41], [-7.04, 4.98, 13.55], [-7.04, 0.0, 13.55], [-4.32, 6.11, 13.55], [-2.72, 3.85, 13.55], [-4.32, 0.0, 14.68], [-0.8, 7.47, 14.92], [-3.52, 2.49, 16.05], [-3.52, 7.47, 16.05], [-0.8, 1.36, 16.05], [-6.25, 3.62, 16.05], [-6.25, 7.47, 17.17], [-2.72, 4.98, 17.41], [-7.04, 0.0, 18.54], [-7.04, 4.98, 18.54], [-4.32, 1.13, 18.54], [-2.72, 8.83, 18.54], [-4.32, 4.98, 19.66], [-0.8, 2.49, 19.9], [-3.52, 7.47, 21.03], [-3.52, 2.49, 21.03], [-0.8, 6.34, 21.03], [-6.25, 8.6, 21.03], [-6.25, 2.49, 22.15], [-2.72, 0.0, 22.39], [-7.04, 4.98, 23.52], [-7.04, 0.0, 23.52], [-4.32, 6.11, 23.52], [-2.72, 3.85, 23.52], [-4.29, 0.09, 24.71], [-0.84, 7.44, 24.96], [-3.38, 2.67, 26.09], [-3.58, 7.51, 25.92], [-0.85, 1.33, 25.98], [-6.11, 3.62, 25.96], [-5.01, 7.03, 28.29], [-2.39, 4.01, 28.64], [-6.82, 9.19, 27.62], [-7.38, 5.86, 27.31], [-5.72, 1.11, 29.48], [-1.71, 8.25, 29.43], [-7.69, 4.27, 29.58], [-9.41, 4.92, 7.37], [-0.1, 0.11, 9.01], [-0.02, 5.01, 8.92], [-11.49, 1.09, 8.53], [-9.72, 8.89, 8.45], [-11.23, 5.05, 9.48], [-7.92, 2.6, 10.01], [-10.51, 7.52, 10.95], [-10.71, 2.48, 11.0], [-7.85, 6.39, 11.21], [-13.21, 8.56, 11.13], [-13.31, 2.49, 12.26], [-9.79, 0.02, 12.41], [0.0, 4.98, 13.55], [0.0, 0.0, 13.55], [-11.36, 6.11, 13.55], [-9.77, 3.85, 13.55], [-11.36, 0.0, 14.68], [-7.84, 7.47, 14.92], [-10.56, 2.49, 16.05], [-10.56, 7.47, 16.05], [-7.84, 1.36, 16.05], [-13.29, 3.62, 16.05], [-13.29, 7.47, 17.17], [-9.77, 4.98, 17.41], [0.0, 0.0, 18.54], [0.0, 4.98, 18.54], [-11.36, 1.13, 18.54], [-9.77, 8.83, 18.54], [-11.36, 4.98, 19.66], [-7.84, 2.49, 19.9], [-10.56, 7.47, 21.03], [-10.56, 2.49, 21.03], [-7.84, 6.34, 21.03], [-13.29, 8.6, 21.03], [-13.29, 2.49, 22.15], [-9.77, 0.0, 22.39], [0.0, 4.98, 23.52], [0.0, 0.0, 23.52], [-11.36, 6.11, 23.52], [-9.77, 3.85, 23.52], [-11.31, 9.94, 24.67], [-7.6, 7.57, 25.03], [-10.55, 2.37, 26.13], [-10.33, 7.47, 25.81], [-7.76, 1.4, 25.98], [-13.22, 3.52, 25.92], [-13.04, 7.41, 26.99], [-9.98, 4.95, 26.94], [-13.88, 9.85, 28.23], [-13.94, 4.98, 28.26], [-11.63, 1.28, 28.75], [-9.09, 8.36, 28.95], [-11.5, 5.07, 29.68], [-13.74, 5.65, 43.08], [-0.12, 0.0, 43.08], [-2.8, 1.19, 42.96], [-11.06, 4.46, 42.95], [-1.63, 2.84, 41.35], [-12.22, 2.8, 41.35], [-13.97, 7.8, 40.77], [-2.23, 9.46, 40.76], [-13.7, 0.71, 40.47], [-0.15, 4.93, 40.48], [-2.48, 1.64, 38.92], [-11.37, 4.01, 38.92], [-11.62, 1.16, 38.54], [-13.97, 2.82, 38.55], [-0.49, 9.43, 37.94], [-13.36, 6.17, 37.94], [-2.25, 1.96, 36.29], [-11.6, 3.69, 36.29], [-0.54, 4.38, 36.29], [-13.31, 1.27, 36.29], [-13.39, 6.2, 34.63], [-0.5, 9.44, 34.65], [-11.56, 1.26, 34.03], [-14.0, 2.81, 33.97], [-11.44, 4.03, 33.63], [-2.47, 1.67, 33.61], [-0.14, 4.94, 32.12], [-13.63, 0.59, 32.19], [-9.4, 4.4, 31.78], [-11.52, 6.36, 32.12], [-12.26, 2.73, 31.18], [-1.71, 2.91, 31.22], [-4.34, 8.97, 43.08], [-4.82, 3.32, 43.08], [-7.49, 4.51, 42.96], [-1.67, 7.78, 42.95], [-6.32, 6.16, 41.35], [-2.83, 6.12, 41.35], [-4.58, 1.16, 40.77], [-6.93, 2.82, 40.76], [-4.31, 4.03, 40.47], [-4.85, 8.25, 40.48], [-7.18, 4.96, 38.92], [-1.98, 7.33, 38.92], [-2.23, 4.48, 38.54], [-4.58, 6.14, 38.55], [-5.18, 2.79, 37.94], [-3.97, 9.49, 37.94], [-6.95, 5.28, 36.29], [-2.21, 7.01, 36.29], [-5.24, 7.7, 36.29], [-3.92, 4.59, 36.29], [-3.95, 9.48, 34.67], [-5.2, 2.8, 34.65], [-2.23, 4.5, 34.03], [-4.6, 6.11, 33.98], [-2.0, 7.3, 33.57], [-7.24, 5.01, 33.59], [-4.8, 8.22, 32.19], [-4.28, 4.0, 32.18], [-14.04, 7.72, 31.7], [-2.21, 9.48, 31.91], [-2.94, 6.07, 31.0], [-6.34, 6.22, 31.12], [-9.04, 2.33, 43.08], [-9.51, 6.64, 43.08], [-12.19, 7.83, 42.96], [-6.36, 1.14, 42.95], [-11.02, 9.48, 41.35], [-7.53, 9.44, 41.35], [-9.28, 4.48, 40.77], [-11.63, 6.14, 40.76], [-9.01, 7.35, 40.47], [-9.54, 1.61, 40.48], [-11.87, 8.28, 38.92], [-6.68, 0.69, 38.92], [-6.93, 7.8, 38.54], [-9.27, 9.46, 38.55], [-9.88, 6.11, 37.94], [-8.67, 2.85, 37.94], [-11.64, 8.6, 36.29], [-6.9, 0.37, 36.29], [-9.93, 1.06, 36.29], [-8.62, 7.91, 36.29], [-8.64, 2.85, 34.63], [-9.82, 6.05, 34.7], [-6.87, 7.87, 34.02], [-9.36, 9.35, 33.97], [-6.77, 0.72, 33.61], [-12.05, 8.52, 33.55], [-9.45, 1.59, 32.18], [-8.88, 7.23, 32.29], [-4.59, 1.1, 31.96], [-6.85, 2.84, 31.77], [-7.53, 9.43, 31.15], [-10.92, 9.55, 31.06]], "largest_force_eV_per_A": 0.056}, "notes_on_the_results": {"warnings": ["MgTe₂'s bare levels, and so the dipole, are those of its partly filled plane, and may be far from a real surface's. So may the line-up, where the crystals hardly bond.", "The joined cell has rearranged, moving an atom of Te in MgTe₂ by 3.4 Å, and another search could end elsewhere.", "The crystals have begun to react or mix, and the values include that. These atoms have lost at least half of their shortest bonds to their own crystal, and are bonded to the other: 3 Te of MgTe₂ (from Mg to Sc)."]}, "run_times": ["structure search with the learned potential PET-MAD and D3 (204 atoms): 773 s on 16 vCPUs (AMD EPYC).", "r²SCAN+rVV10 potentials and edges of a bulk crystal in our DFT code (12 atoms): 6 s on 16 vCPUs (AMD EPYC).", "HSE06 band edges of a bulk crystal in our DFT code (12 atoms): 18 s on 16 vCPUs (AMD EPYC).", "r²SCAN+rVV10 relaxation of a slab in our DFT code, 7 runs (96 to 204 atoms): 56 to 3,082 s each on 16 vCPUs (Intel Xeon).", "r²SCAN+rVV10 single point of a slab in our DFT code, 7 runs (96 to 204 atoms): 78 to 1,081 s each on 16 vCPUs (Intel Xeon)."]}